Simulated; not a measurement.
{"material": "LuCu2", "structure_type": "space group Imma", "space_group": "Imma (74)", "method": "Plane-wave PAW DFT, on a perfect, fully ordered crystal. r²SCAN, PBEsol and RPBE each relaxed it at 0 K within its space group, and searched its primitive cell for a lower electronic or magnetic state. Each keeps its own lattice. The main method is r²SCAN, whose lattice and moments any further method takes, with no such search. Spin–orbit coupling is left out unless it's named. The values are thermal means at 295 K over the interpolated bands' Fermi surface, of both spins. ρλ is the resistivity times the mean free path if every state has the same path, and at equal specularity and reflection a lower one usually means that walls and grain boundaries cost less. Its mean is that of the mean conductivity. The ballistic conductance is per area of the named plane. Sheets are counted in the double-zone scheme where the space group sticks bands together. A separate HSE06 run did search for a lower state, and the doubts give its result. These values have no lab check of their own.", "conventional_cell_by_method": {"r²SCAN": {"a_A": 4.2166, "b_A": 6.5895, "c_A": 7.1609}, "PBEsol": {"a_A": 4.1819, "b_A": 6.5138, "c_A": 7.1482}, "RPBE": {"a_A": 4.2979, "b_A": 6.7483, "c_A": 7.3675}}, "primitive_cell_in_r²SCAN": {"vectors_A": [[-2.1083, 3.2947, 3.5804], [2.1083, -3.2947, 3.5804], [2.1083, 3.2947, -3.5804]], "fractional_sites": [["Lu", 0.2978, 0.0478, 0.25], ["Lu", 0.7022, 0.9522, 0.75], ["Cu", 0.7178, 0.6645, 0.0533], ["Cu", 0.1113, 0.6645, 0.4467], ["Cu", 0.8887, 0.3355, 0.5533], ["Cu", 0.2822, 0.3355, 0.9467]]}, "by_method": {"r²SCAN": {"rho_lambda_1e-16_ohm_m2": {"along a": 8.17, "along b": 14.6, "along c": 15.1, "mean": 11.7}, "ballistic_conductance_1e15_S_m2": {"(001)": 0.54, "(100)": 0.776, "(010)": 0.536, "(110)": 0.764, "(101)": 0.727, "(011)": 0.542, "(111)": 0.716, "mean over all planes": 0.644}, "area_of_both_spins_per_A2": 26.2, "mean_speed_1e5_m_s": 6.05, "states_per_eV_and_atom": 0.513}, "PBEsol": {"rho_lambda_1e-16_ohm_m2": {"along a": 8.45, "along b": 15.0, "along c": 15.3, "mean": 12.0}, "ballistic_conductance_1e15_S_m2": {"(001)": 0.527, "(100)": 0.749, "(010)": 0.519, "(110)": 0.74, "(101)": 0.706, "(011)": 0.526, "(111)": 0.696, "mean over all planes": 0.626}, "area_of_both_spins_per_A2": 25.5, "mean_speed_1e5_m_s": 5.83, "states_per_eV_and_atom": 0.51}, "RPBE": {"rho_lambda_1e-16_ohm_m2": {"along a": 8.4, "along b": 16.3, "along c": 15.4, "mean": 12.2}, "ballistic_conductance_1e15_S_m2": {"(001)": 0.521, "(100)": 0.75, "(010)": 0.485, "(110)": 0.73, "(101)": 0.706, "(011)": 0.51, "(111)": 0.687, "mean over all planes": 0.614}, "area_of_both_spins_per_A2": 25.0, "mean_speed_1e5_m_s": 5.99, "states_per_eV_and_atom": 0.528}, "r²SCAN with spin–orbit coupling": {"rho_lambda_1e-16_ohm_m2": {"along a": 8.34, "along b": 14.8, "along c": 15.9, "mean": 12.0}, "ballistic_conductance_1e15_S_m2": {"(001)": 0.52, "(100)": 0.76, "(010)": 0.523, "(110)": 0.747, "(101)": 0.708, "(011)": 0.525, "(111)": 0.698, "mean over all planes": 0.626}, "area_of_both_spins_per_A2": 25.5, "mean_speed_1e5_m_s": 5.97, "states_per_eV_and_atom": 0.517}, "LAK": {"rho_lambda_1e-16_ohm_m2": {"along a": 7.96, "along b": 13.7, "along c": 14.9, "mean": 11.3}, "ballistic_conductance_1e15_S_m2": {"(001)": 0.557, "(100)": 0.8, "(010)": 0.562, "(110)": 0.792, "(101)": 0.745, "(011)": 0.563, "(111)": 0.739, "mean over all planes": 0.665}, "area_of_both_spins_per_A2": 27.1, "mean_speed_1e5_m_s": 6.04, "states_per_eV_and_atom": 0.525}, "TASK": {"rho_lambda_1e-16_ohm_m2": {"along a": 7.9, "along b": 13.9, "along c": 14.3, "mean": 11.2}, "ballistic_conductance_1e15_S_m2": {"(001)": 0.572, "(100)": 0.808, "(010)": 0.557, "(110)": 0.796, "(101)": 0.753, "(011)": 0.571, "(111)": 0.745, "mean over all planes": 0.671}, "area_of_both_spins_per_A2": 27.3, "mean_speed_1e5_m_s": 6.4, "states_per_eV_and_atom": 0.497}, "HSE06": {"rho_lambda_1e-16_ohm_m2": {"along a": 8.02, "along b": 14.2, "along c": 14.8, "mean": 11.4}, "ballistic_conductance_1e15_S_m2": {"(001)": 0.55, "(100)": 0.795, "(010)": 0.548, "(110)": 0.78, "(101)": 0.739, "(011)": 0.554, "(111)": 0.729, "mean over all planes": 0.656}, "area_of_both_spins_per_A2": 26.8, "mean_speed_1e5_m_s": 7.15, "states_per_eV_and_atom": 0.437}}, "mean_rho_lambda": {"range_across_methods_as_percent_of_their_mean": 8.9, "over_copper's_in_the_same_functional": {"r²SCAN": 1.77, "PBEsol": 1.84, "RPBE": 1.77, "r²SCAN with spin–orbit coupling": 1.82, "LAK": 1.71, "TASK": 1.7, "HSE06": 1.74}}, "sheets_in_r²SCAN_at_0_K_with_at_least_1_percent_of_the_area": [{"copies": 1, "form": "open", "percent_of_the_area": 46.0, "mean_speed_1e5_m_s": 5.64}, {"copies": 1, "form": "open", "percent_of_the_area": 40.0, "mean_speed_1e5_m_s": 6.95}, {"copies": 2, "form": "closed, around holes", "percent_of_the_area": 7.3, "mean_speed_1e5_m_s": 4.69}, {"copies": 1, "form": "closed, around electrons", "percent_of_the_area": 2.9, "mean_speed_1e5_m_s": 3.7}, {"copies": 2, "form": "closed, around holes", "percent_of_the_area": 4.4, "mean_speed_1e5_m_s": 5.75}], "percent_of_the_projected_states_within_0.1_eV_of_the_Fermi_level_in_r²SCAN": {"Lu s": 7, "Lu p": 4, "Lu d": 54, "Cu s": 7, "Cu p": 17, "Cu d": 11}, "notes_on_the_results": {"doubts": ["In HSE06 the program warned of a possible lower state, with a gap or unpaired spins, though true metals can get that warning too. A search of the primitive cell found none."]}, "run_times": ["r²SCAN relaxation of the crystal, with a search for lower electronic states, in the DFT code (6 atoms): 1,392 s on 32 vCPUs (Intel Xeon).", "relaxation of the crystal, with no result as it ran out of memory: 421 s on 32 vCPUs (Intel Xeon).", "PBEsol relaxation of the crystal, with a search for lower electronic states, in the DFT code (6 atoms): 46 s on one H100.", "RPBE relaxation of the crystal, with a search for lower electronic states, in the DFT code (6 atoms): 661 s on 32 vCPUs (Intel Xeon).", "r²SCAN Fermi surface, in the DFT code (6 atoms): 39 s on 16 vCPUs (AMD EPYC).", "PBEsol Fermi surface, in the DFT code (6 atoms): 29 s on 16 vCPUs (AMD EPYC).", "RPBE Fermi surface, in the DFT code (6 atoms): 34 s on 16 vCPUs (Intel Xeon 6975P-C).", "r²SCAN with spin–orbit coupling Fermi surface, in the DFT code (6 atoms): 115 s on 16 vCPUs (AMD EPYC).", "LAK Fermi surface, in the DFT code (6 atoms): 46 s on 16 vCPUs (AMD EPYC).", "TASK Fermi surface, in the DFT code (6 atoms): 52 s on 16 vCPUs (Intel Xeon 6975P-C).", "HSE06 Fermi surface, in the DFT code (6 atoms): 105 s on 16 vCPUs (AMD EPYC).", "HSE06 Fermi surface after a search for lower electronic states, in the DFT code (6 atoms): 963 s on 16 vCPUs (Intel Xeon Platinum 8259CL)."]}